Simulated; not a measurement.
{"formula": "BaTa2O6", "space_group": "Pbam", "property": "Raman spectrum", "method": {"name": "harmonic modes at Γ, from force constants, Born charges and Raman tensors by perturbation theory in r²SCAN, with Placzek's formula for a powder's areas at 532 nm and 300 K, off resonance", "program": "The DFT code, with our own scripts for the modes, their symmetries and their areas", "known_error": "In our tests on 40 insulators, half of 110 measured Raman lines were met within 1.4%, and nine in ten within 7%; the line of largest area was the one that is measured strongest in 8 of 10 crystals (whose spectra we took from memory), and no efficiency was set against a measured one."}, "notes": ["Strongest means of largest area. Widths aren't calculated, and a narrow line may stand taller.", "Only a few kinds of bond are examined in naming a mode's motion, so it may also stretch others.", "The values leave out spin–orbit coupling.", "The remaining notes are on the crystal's structure and ground state.", "In a wide-gap oxide of Ti, V, Nb, Ta, Mo or W, the gap in r²SCAN is typically 0 to 15% below the measured edge of absorption, by our tests."], "caution": "Some of these results are doubtful; see the notes after them.", "values": {"lines_allowed_by_symmetry": 24, "strongest_line_cm-1": 57, "strongest_line_percent_of_area": 20, "strongest_line_efficiency_1e-9_per_cm_per_sr": 300, "total_efficiency_1e-9_per_cm_per_sr": 1500, "lines": [{"frequency_cm-1": 53, "symmetry": "B3g", "area_percent_of_strongest": 3, "kinetic_energy_and_motion": "Ta 99%"}, {"frequency_cm-1": 57, "symmetry": "B2g", "area_percent_of_strongest": 100, "kinetic_energy_and_motion": "Ta 98%"}, {"frequency_cm-1": 88, "symmetry": "Ag", "area_percent_of_strongest": 29, "kinetic_energy_and_motion": "Ta 87%"}, {"frequency_cm-1": 148, "symmetry": "B1g", "area_percent_of_strongest": 25, "kinetic_energy_and_motion": "Ta 72%, O 28%"}, {"frequency_cm-1": 160, "symmetry": "Ag", "area_percent_of_strongest": 3, "kinetic_energy_and_motion": "Ta 66%, O 34%"}, {"frequency_cm-1": 165, "symmetry": "B1g", "area_percent_of_strongest": "<1", "kinetic_energy_and_motion": "Ta 71%, O 29%"}, {"frequency_cm-1": 215, "symmetry": "Ag", "area_percent_of_strongest": 73, "kinetic_energy_and_motion": "O 90%"}, {"frequency_cm-1": 221, "symmetry": "B2g", "area_percent_of_strongest": 38, "kinetic_energy_and_motion": "O 99%"}, {"frequency_cm-1": 266, "symmetry": "B1g", "area_percent_of_strongest": 14, "kinetic_energy_and_motion": "O 79%, Ta 21%"}, {"frequency_cm-1": 276, "symmetry": "B3g", "area_percent_of_strongest": 21, "kinetic_energy_and_motion": "O 100%"}, {"frequency_cm-1": 298, "symmetry": "B2g", "area_percent_of_strongest": 30, "kinetic_energy_and_motion": "O 100%"}, {"frequency_cm-1": 308, "symmetry": "Ag", "area_percent_of_strongest": 8, "kinetic_energy_and_motion": "O 91%"}, {"frequency_cm-1": 331, "symmetry": "B1g", "area_percent_of_strongest": "<1", "kinetic_energy_and_motion": "O 79%, Ta 21%"}, {"frequency_cm-1": 342, "symmetry": "B3g", "area_percent_of_strongest": 3, "kinetic_energy_and_motion": "O 100%"}, {"frequency_cm-1": 347, "symmetry": "Ag", "area_percent_of_strongest": 26, "kinetic_energy_and_motion": "O 77%, Ta 23%"}, {"frequency_cm-1": 403, "symmetry": "B1g", "area_percent_of_strongest": "<1", "kinetic_energy_and_motion": "O 92%"}, {"frequency_cm-1": 499, "symmetry": "B1g", "area_percent_of_strongest": "<1", "kinetic_energy_and_motion": "O 100%; stretches Ta–O"}, {"frequency_cm-1": 511, "symmetry": "B3g", "area_percent_of_strongest": "<1", "kinetic_energy_and_motion": "O 100%; stretches Ta–O"}, {"frequency_cm-1": 514, "symmetry": "Ag", "area_percent_of_strongest": 8, "kinetic_energy_and_motion": "O 100%; stretches Ta–O"}, {"frequency_cm-1": 549, "symmetry": "B2g", "area_percent_of_strongest": 13, "kinetic_energy_and_motion": "O 100%; stretches Ta–O"}, {"frequency_cm-1": 649, "symmetry": "Ag", "area_percent_of_strongest": 12, "kinetic_energy_and_motion": "O 96%; stretches Ta–O"}, {"frequency_cm-1": 700, "symmetry": "B1g", "area_percent_of_strongest": "<1", "kinetic_energy_and_motion": "O 97%; stretches Ta–O"}, {"frequency_cm-1": 703, "symmetry": "Ag", "area_percent_of_strongest": 97, "kinetic_energy_and_motion": "O 99%; stretches Ta–O"}, {"frequency_cm-1": 839, "symmetry": "B1g", "area_percent_of_strongest": 6, "kinetic_energy_and_motion": "O 96%; stretches Ta–O"}], "optical_modes_by_where_symmetry_allows_them": {"Raman": "8Ag + 8B1g + 4B2g + 4B3g", "infrared": "4B1u + 9B2u + 9B3u", "neither Raman nor infrared": "5Au"}, "mean_electronic_permittivity": 4.51}, "structure": {"cell": {"a": 6.097, "b": 10.448, "c": 3.916}, "sites": [["Ba", "2a", 0, 0, 0], ["Ta", "4h", 0.0514, 0.3502, 0.5], ["O", "4g", 0.0862, 0.3473, 0], ["O", "4h", 0.1185, 0.8027, 0.5], ["O", "4h", 0.1959, 0.5359, 0.5]], "relaxed_in": "r²SCAN", "starting_structure": "a guess, made by putting other elements into another crystal's structure, and relaxing or resizing it with learned potentials"}, "ground_state": {"method": "r²SCAN", "program": "dft", "energy_above_hull_meV_per_atom": 0, "magnetic_order": "none"}, "notes_on_the_results": {"notes": ["The line at 703 cm⁻¹ is 97% as strong as the strongest, so a small error could make them change places.", "In the vibration at 57 cm⁻¹, with the largest move of an atom taken as 0.1 Å, the first-order changes of length include −0.07 to +0.07 Å for Ta–O (1.90 to 2.13 Å long, and changing most at 1.97) and −0.02 to +0.02 Å for Ba–O (2.72 to 2.99 Å long, and changing most at 2.93).", "For the three strongest lines, the sites with at least 15% of the kinetic energy are: Ta (98%) in the B2g line at 57 cm⁻¹; O3 (77%) and O2 (20%) in the Ag line at 703 cm⁻¹; O1 (67%) in the Ag line at 215 cm⁻¹. An element's sites are numbered in the structure's order.", "A separate calculation of its harmonic spectrum, by frozen waves, found no imaginary mode at its own wavevectors."]}, "run_times": {"this_property": ["r²SCAN DFPT Γ-point phonons, permittivity and Born charges with their ground state (18 atoms, 40 k-points, further k-points of its own for the field's response): 57 s on 16 vCPUs (Intel Xeon).", "r²SCAN DFPT Raman tensors and χ⁽²⁾ with their ground state (18 atoms, 24 k-points, 216-point k-mesh for the density and further k-points of its own for the field's response): 2.1 min on 16 vCPUs (AMD EPYC).", "Together these used 50 vCPU-minutes."]}}